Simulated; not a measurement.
{"formula": "Fr2TlInF6", "space_group": "Fm-3m", "property": "electric field gradients and quadrupole couplings", "method": {"name": "r²SCAN", "program": "dft", "known_error": "In our tests on 74 crystals, 83 quadrupole couplings of various elements lay typically 10% from the measured ones, and within 25% four times in five, though small ones can be far off."}, "notes": ["The gradients are for atoms at rest. Vzz is the tensor's principal value of largest size.", "Spin–orbit coupling is left out, which can move the gradients at and beside Tl and In. In our tests it moved some heavy elements' by next to nothing, and Bi's in Bi₂Se₃ by over half.", "The remaining notes are on the crystal's structure and ground state.", "Nearly all the compounds of Fr from which the hull is built are copies of like elements' compounds, so a missing competing phase is likelier than usual.", "Without spin–orbit coupling, the gap in r²SCAN of a halide of Tl or Pb is typically about 10% too narrow.", "With spin–orbit coupling a gap in r²SCAN is usually too narrow, so it needn't be nearer the real one than the gap without."], "values": {"sites": {"Fr": {"Vzz_1e21_V_per_m2": 0.0}, "Tl": {"Vzz_1e21_V_per_m2": 0.0}, "In": {"Vzz_1e21_V_per_m2": 0.0}, "F": {"Vzz_1e21_V_per_m2": 7.46, "asymmetry": 0.0, "Vzz_axis": "along ⟨100⟩ (towards a neighbouring In)"}}}, "structure": {"cell": {"a": 9.521}, "sites": [["Fr", "8c", 0.25, 0.25, 0.25], ["Tl", "4a", 0, 0, 0], ["In", "4b", 0.5, 0.5, 0.5], ["F", "24e", 0.2811, 0, 0]], "relaxed_in": "r²SCAN", "starting_structure": "a guess, made by putting other elements into another crystal's structure, with its cell estimated from like compounds, by learned potentials and a fit to DFT's volumes"}, "ground_state": {"method": "r²SCAN", "program": "dft", "energy_above_hull_meV_per_atom": 0, "magnetic_order": "none"}, "notes_on_the_results": {"notes": ["Among the atoms of F, Vzz lies along 3 different directions.", "By Löwdin's projections, F's p orbital along the axis of Vzz holds 1.81 electrons, and the two across it 1.95 each on average. These counts move charge from anions to cations, so they compare only between sites with like neighbours, and to about 0.03 electron. In our tests an imbalance of under 0.2 electron followed the gradient poorly."]}, "run_times": {"this_property": ["r²SCAN single point with electric field gradients (10 atoms, 6×6×6 k-mesh): 12 s on 4 vCPUs (Intel Xeon).", "r²SCAN single point (10 atoms, 6×6×6 k-mesh): 14 s on 4 vCPUs (Intel Xeon).", "Together these used 1.7 vCPU-minutes."]}}